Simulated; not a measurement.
{"formula": "NbRhB3", "space_group": "Cmcm", "property": "Bader charges", "method": {"name": "r²SCAN, with Bader's analysis of the density", "program": "our DFT code", "known_error": "In our tests on over 100 crystals, our DFT code's and VASP's mean charges of an element differed by 0.01 e in the median, and by about 0.3 e at most, in perchlorates, where our DFT code's match a calculation with all the electrons."}, "notes": ["Sites are numbered by element in the order of the structure's list, and are given only where an element's atoms differ by 0.05 e or more.", "A Bader charge is not an oxidation state: in a salt it's usually smaller, and in an alloy it also counts how the atoms share the space.", "Our own script averages the atoms' charges, and gives any maximum of the density on a bond between two like atoms of a non-metal or metalloid to those atoms.", "Electrons between the atoms, as in an electride, count as an atom's unless the density has a maximum there."], "values": {"mean_charges_e": {"Nb": 1.48, "Rh": -0.09, "B": -0.46}, "charges_of_unlike_sites_e": {"B1": -0.5, "B2": -0.75, "B3": -0.15}, "mean_basin_volumes_Å3": {"Nb": 11.2, "Rh": 13.2, "B": 7.6}}, "structure": {"cell": {"a": 3.291, "b": 18.32, "c": 3.125}, "sites": [["Nb", "4c", 0, 0.0735, 0.25], ["Rh", "4c", 0, 0.7966, 0.25], ["B", "4c", 0, 0.3759, 0.25], ["B", "4c", 0, 0.4753, 0.25], ["B", "4c", 0, 0.6771, 0.25]], "relaxed_in": "r²SCAN", "starting_structure": "a guess, made by putting other elements into another crystal's structure, and relaxing or resizing it with learned potentials"}, "ground_state": {"method": "r²SCAN", "program": "our DFT code", "energy_above_hull_meV_per_atom": 0, "magnetic_order": "none"}, "run_times": {"this_property": ["Our DFT code, r²SCAN single point with Bader charges (10 atoms, 900 k-points): 42 s on 4 vCPUs (AMD EPYC)."]}}